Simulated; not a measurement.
{"formula": "Fr5NbS4Cl2", "space_group": "Amm2", "property": "orbital make-up of the electronic states", "method": {"name": "r²SCAN+rVV10, with Löwdin's projections of the states", "program": "our DFT code", "known_error": "In our tests on 61 crystals, our DFT code and VASP agreed within 0.05 eV on a centre and 1 point on a share nine times in ten, but another choice of orbitals often changes a share by 10 to 60% of itself, and typically moves a centre by 0.1 eV, or by 0.3 for an early metal's d and 0.7 for a metal's p."}, "notes": ["Our DFT code projects the states on free atoms' orbitals, made orthogonal by Löwdin's method, and our own script averages over energy, so counts and shares are approximate.", "A shell's centre is the mean energy of the middle 80% of its filled states, over all its element's atoms, and its marks are the means around their 10% and 90% points. Its count includes its share of the bonds, so a formally empty shell has one too.", "Energies are from the valence-band top, and states are counted down to −17 eV. A shell may have gaps between its marks, so its centre is a mean and needn't be a level. Weight in a distant band can pull a mark far out, and the centre too.", "The shares of the highest filled and the lowest empty state are means over any states that are degenerate with them. Those within 0.3 eV can differ, since a flatter band nearby can outweigh that state.", "The rest of the states lies in shells that aren't named, such as most elements' outer s, or in no orbital, as between the atoms. Most metals' empty p shells aren't projected on, so their neighbours' counts and shares take in part of that weight.", "The values leave out spin–orbit coupling.", "The remaining notes are on the crystal's structure and ground state.", "Nearly all the compounds of Fr from which the hull is built are copies of like elements' compounds, so a missing competing phase is likelier than usual.", "The gap in r²SCAN+rVV10 is typically 20 to 30% too narrow, by our tests."], "structure": {"cell": {"a": 10.5, "b": 11.52, "c": 8.195}, "sites": [["Fr", "2a", 0, 0, 0], ["Fr", "8f", 0.2621, 0.1854, 0.4845], ["Nb", "2b", 0.5, 0, 0.9612], ["S", "4c", 0.3205, 0, 0.1198], ["S", "4e", 0.5, 0.1582, 0.7947], ["Cl", "4d", 0, 0.2387, 0.7366]], "relaxed_in": "r²SCAN+rVV10", "starting_structure": "a guess, made by putting other elements into another crystal's structure, with its cell estimated from like compounds, by learned potentials and a fit to DFT's volumes"}, "values": {"filled_shells": {"Nb 4d": {"electrons_per_atom": 3.8, "centre_eV": null, "lower_mark_eV": null, "upper_mark_eV": -1.6}, "S 3p": {"electrons_per_atom": 4.9, "centre_eV": -1.13, "lower_mark_eV": -2.1, "upper_mark_eV": -0.1}, "Cl 3p": {"electrons_per_atom": 5.8, "centre_eV": -1.77, "lower_mark_eV": -2.3, "upper_mark_eV": -1.5}}, "shares_within_0.3_eV_of_the_valence_band_top_percent": {"S 3p": 95, "Cl 3p": 1, "the rest": 4}, "shares_within_0.3_eV_of_the_conduction_band_bottom_percent": {"Nb 4d": 57, "S 3p": 25, "the rest": 17}, "shares_of_the_highest_filled_state_percent": {"S 3p": 96, "the rest": 4}, "shares_of_the_lowest_empty_state_percent": {"Nb 4d": 57, "S 3p": 21, "the rest": 22}}, "ground_state": {"method": "r²SCAN+rVV10", "program": "our DFT code", "energy_above_hull_meV_per_atom": 74, "magnetic_order": "none"}, "notes_on_the_results": {"notes": ["Part of Nb 4d lies far down, among the s bands, which pull its lower mark down to −7.5 eV, and can pull its centre too, which comes out at −2.06 eV, so neither is given as a value."]}, "run_times": {"this_property": ["Our DFT code, r²SCAN+rVV10 single point with density of states (12 atoms, 48 k-points, 486-point k-mesh for the density of states): 6.1 min on 16 vCPUs (Intel Xeon)."]}}